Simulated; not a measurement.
{"material": "Pm-3m K₃OI(100) on P2₁/c La₂Si₂O₇(011)", "family": "junctions of semiconductors and insulators", "design": {"substrate": "La2Si2O7", "film": "K3OI", "fit": 1}, "method": "One abrupt interface between two stoichiometric slabs in vacuum, at 0 K, with the film strained to the substrate. Indices are on the axes of each space group's standard setting. Each crystal was relaxed beforehand in r²SCAN+rVV10 in VASP. The learned potential PET-MAD ranked its faces and endings, and with D3 chose the arrangement, and but for magnetic metals and some other magnets set the film's thinning and inner displacements and each slab's far face, which DFT holds as they are. r²SCAN+rVV10 in our DFT code (PAW, 480 eV, dipole correction) relaxed up to 6 Å on each side of the interface, and the same atoms of each slab alone, for up to three pairs of endings. The values are those of the pair with the highest work of separation less the cost of its two cuts, which is the potential's less what the bare slabs gain in DFT. A further search with PET-MAD and D3 then tried the pairs of endings for which the first had kept no abrupt placing, and kept the lowest abrupt one or, failing that, the lowest that reacts. Its best pair of endings was relaxed in the same way, with its next if that was within 0.5 J/m², unless the potential put them over 1.5 J/m² behind the first search's best. They're ranked against single points of the first search's leading pair on that build, whose relaxed bare substrate they use where they share it. In that ranking the cuts' costs are from the bare slabs' DFT energies. Any lead of under 0.4 J/m² then counts as a tie, as does one against a further pair that rests on the cost of a slab whose two faces are unlike. Band edges are those of the unstrained bulk crystals in HSE06, plus any spin–orbit shift, lined up by the atoms' potentials in each slab's middle, and followed to the interface along any field there. The spin–orbit shifts of La₂Si₂O₇ and K₃OI are from r²SCAN in VASP.", "check_against_measurements": {"summary": "The valence offsets were compared with published measurements on 103 pairs, whatever face was measured, and the conduction offsets on 40, many of them derived from measured gaps. They were 0.91 and 0.93 eV off (root mean square). Half of the valence offsets were within 0.38 eV, but 19 missed by over 1 eV, and the worst by 3.9 eV. Sorted afterwards, those with a face that is said to be made neutral by a partly filled plane, or with a warning of a field, did no better than predicting no change, and those with a gap of over 6 eV were about 1.2 eV off. The work and the dipole are unchecked. About a fifth of the library was added after this comparison: most of its magnets, ordered alloys and semimetals, every crystal of over 24 atoms, and those with Pr, Nd or a noble gas.", "properties": {"valence offset": {"bar": "missed, with a mean error in a change of 0.92 eV, against a bar of 0.35 and 1.76 for predicting no change", "least_change_taken_as_resolved": "0.95 eV"}, "conduction offset": {"bar": "missed, with a mean error in a change of 0.70 eV, against a bar of 0.35 and 1.42 for predicting no change", "least_change_taken_as_resolved": "0.95 eV"}}}, "warnings": ["Only those faces of La₂Si₂O₇ that have small cells were tried, so it may have one of lower energy.", "Nothing tests how far the two crystals would react in time, or whether this interface could be grown. Other faces, endings or oxygen contents can give very different values."], "caution": "Some of these results are doubtful; see the notes after them.", "substrate": {"formula": "La2Si2O7", "space_group": "P2_1/c", "lattice_lengths_A": [5.424, 8.746, 14.177], "face": "(011)", "cells_in_the_ending": 1, "outer_planes_before_relaxing": "La, La at 0.4 Å, O₂ at 0.9 Å, O₃ at 1.4 Å (the cut goes through a plane of La₂O, and leaves it partly filled, with La)", "on_the_relaxed_bare_face": "each element's outermost atom lies at a depth of 0.0 Å for La, 0.2 Å for O and 1.2 Å for Si", "hse06_gap_eV": 6.95, "r2scan_rvv10_gap_without_spin_orbit_coupling_eV": 5.57, "spin_orbit_coupling_included": true, "bare_ionisation_energy_eV": null, "bare_electron_affinity_eV": null}, "film": {"formula": "K3OI", "space_group": "Pm-3m", "lattice_lengths_A": [5.258, 5.258, 5.258], "face": "(100)", "cells_in_the_ending": 1, "outer_planes_before_relaxing": "K₂O, KI at 2.6 Å", "on_the_relaxed_bare_face": "each element's outermost atom lies at a depth of 0.0 Å for K, 0.2 Å for O and 2.7 Å for I", "note": "The lattice lengths are the unstrained crystal's, and the bare levels the strained film's.", "hse06_gap_eV": 2.36, "r2scan_rvv10_gap_without_spin_orbit_coupling_eV": 1.57, "spin_orbit_coupling_included": true, "bare_ionisation_energy_eV": 3.31, "bare_electron_affinity_eV": 0.95}, "fit": "3 cells of K₃OI(100) on 1 of La₂Si₂O₇(011), with [010] along [100], in 85.6 Å² and 192 atoms; the film is strained by +3.2% and +0.0% in the plane and −0.4% along its normal", "values": {"valence_offset_eV": 1.84, "conduction_offset_eV": -2.75, "work_of_separation_J_per_m2": 1.81, "shortest_distance_across_A": 2.18, "interface_dipole_eV": null, "alignment": "straddling (type I), with the lower conduction edge in K₃OI and the higher valence edge in K₃OI"}, "standard_errors": {}, "definitions": {"valence_offset_eV": "The film's valence edge less the substrate's.", "conduction_offset_eV": "The film's conduction edge less the substrate's.", "work_of_separation_J_per_m2": "The energy to part the interface into two relaxed slabs, with the film still strained.", "shortest_distance_across_A": "The shortest distance between an atom of the substrate and one of the film.", "interface_dipole_eV": "How far joining raises the film's levels against the substrate's, from where a common vacuum level puts them."}, "search": ["the learned potential PET-MAD, with D3's dispersion, relaxed 32 placings of 2 pairs of endings in its first search and 32 more in its further one, and has a work of separation of 1.80 J/m² for the reported placing", "La₂Si₂O₇ ends, before relaxing and in one cell of its face, in La, La at 0.4 Å, O₂ at 0.9 Å, O₃ at 1.4 Å (the cut goes through a plane of La₂O, and leaves it partly filled, with La)", "K₃OI ends, before relaxing and in one cell of its face, in K₂O, KI at 2.6 Å"], "other_endings": null, "bonding": "shortest distance across 2.18 Å (O–La, the film's atom first); contacts within 1.17 times their covalent radii and 0.7 Å of both atoms' shortest: O–La 3.5 per nm² at 2.18–2.25 Å, K–O 17.5 per nm² at 2.48–2.97 Å, K–Si 1.2 per nm² at 3.45 Å", "structure": {"cell_A": [[5.424, 0.0, 0.0], [-0.094, 15.782, 0.0], [0.0, 0.0, 56.0]], "symbols": "La La O O O O O La O Si O O Si O Si Si O O O La O O O O La O O O Si Si O Si O O Si O La O O O O O La La La La O O O O O La O Si O O Si O Si Si O O O La O O O O La O O O Si Si O Si O O Si O La O O O O O La La La La O O O O O La O Si O O Si O Si Si O O O La O O O O La O O O Si Si O Si O O Si O La O O O O O La La K I K K O K I K K O K I K K O K I K K O K I K K O K I K K O K I K K O K I K K O K I K K O K I K K O K I K K O K I K K O", "substrate_atoms": 132, "positions_from_the_learned_potential_A": [[4.16, 8.81, 7.51], [4.36, 2.79, 7.71], [2.6, 10.46, 7.73], [-0.06, 10.71, 8.08], [1.25, 2.45, 7.94], [4.0, 0.8, 8.33], [0.51, 7.66, 8.17], [3.93, 12.67, 8.72], [2.92, 4.25, 8.91], [1.4, 10.67, 8.82], [3.04, 7.55, 9.03], [0.16, 4.46, 8.98], [1.49, 3.54, 9.12], [5.3, 14.54, 9.39], [1.48, 7.85, 9.46], [4.06, 15.57, 9.57], [1.75, 12.05, 9.55], [2.79, 14.56, 9.71], [1.4, 9.43, 9.89], [4.2, 5.78, 10.36], [1.45, 2.93, 10.66], [1.0, 6.94, 10.69], [4.53, 12.32, 10.8], [4.27, 0.71, 10.92], [1.28, 13.65, 11.3], [3.96, 10.02, 11.88], [2.75, 4.85, 12.04], [3.74, 7.36, 12.13], [1.52, 3.78, 12.05], [4.14, 11.61, 12.19], [0.16, 4.64, 12.33], [4.21, 0.27, 12.47], [-0.08, 15.01, 12.82], [2.79, 12.22, 12.86], [3.97, 8.76, 12.87], [2.75, 15.26, 12.9], [1.4, 6.82, 13.02], [-0.04, 11.92, 13.19], [1.87, 2.88, 13.34], [4.5, 1.54, 13.43], [5.34, 8.67, 13.76], [2.75, 8.84, 13.97], [4.08, 3.81, 14.16], [1.36, 0.88, 14.32], [4.07, 13.66, 14.6], [1.35, 10.73, 14.75], [2.68, 5.7, 14.95], [0.09, 5.87, 15.15], [0.93, 13.0, 15.49], [3.55, 11.66, 15.58], [0.04, 2.62, 15.73], [4.02, 7.72, 15.89], [2.58, 15.06, 16.02], [1.45, 5.78, 16.05], [2.63, 2.32, 16.06], [-0.01, 15.32, 16.09], [1.21, 14.27, 16.44], [5.3, 9.88, 16.55], [1.28, 2.92, 16.74], [3.94, 10.74, 16.84], [1.74, 7.15, 16.85], [2.71, 9.69, 16.95], [1.45, 4.51, 17.05], [4.11, 0.99, 17.53], [1.22, 13.83, 18.01], [0.89, 2.11, 18.08], [4.54, 7.59, 18.12], [4.11, 11.64, 18.19], [1.32, 8.71, 18.66], [3.98, 5.18, 19.15], [2.71, 0.0, 19.24], [3.69, 2.54, 19.35], [1.39, 14.73, 19.35], [4.15, 6.77, 19.46], [0.03, 15.59, 19.65], [4.12, 11.21, 19.75], [5.34, 10.16, 20.1], [2.79, 7.38, 20.14], [3.97, 3.91, 20.15], [2.75, 10.42, 20.18], [1.4, 1.97, 20.3], [5.38, 7.08, 20.47], [1.78, 13.81, 20.62], [4.4, 12.47, 20.71], [5.34, 3.82, 21.04], [2.75, 3.99, 21.25], [3.98, 14.75, 21.44], [1.26, 11.81, 21.6], [4.07, 8.82, 21.88], [1.35, 5.88, 22.03], [2.68, 0.85, 22.23], [0.09, 1.02, 22.43], [0.93, 8.15, 22.77], [3.55, 6.81, 22.86], [-0.05, 13.55, 23.01], [4.02, 2.88, 23.17], [2.58, 10.21, 23.3], [1.45, 0.95, 23.31], [2.5, 13.31, 23.37], [0.0, 10.46, 23.38], [1.22, 9.42, 23.73], [5.28, 5.05, 23.85], [1.15, 13.89, 24.08], [3.92, 5.91, 24.12], [1.71, 2.36, 24.01], [2.71, 4.83, 24.15], [1.34, 15.51, 24.36], [4.05, 12.0, 24.86], [1.21, 8.9, 25.29], [0.73, 13.24, 25.46], [4.54, 2.56, 25.46], [4.01, 6.74, 25.52], [1.21, 3.92, 25.76], [4.1, 0.35, 26.92], [2.55, 10.9, 26.41], [3.5, 13.47, 26.71], [1.25, 9.97, 26.53], [4.01, 2.03, 26.89], [-0.05, 10.9, 26.59], [3.97, 6.11, 27.04], [5.32, 5.26, 27.26], [2.47, 2.42, 27.15], [3.88, 14.65, 27.69], [2.62, 5.26, 27.24], [1.4, 12.64, 27.83], [4.98, 2.48, 28.09], [1.32, 9.25, 27.98], [3.98, 7.31, 28.13], [5.28, 14.46, 28.47], [2.69, 14.8, 28.77], [1.26, 7.0, 28.2], [1.2, 0.68, 28.12], [1.35, 1.27, 48.49], [4.04, 3.9, 48.38], [4.07, 1.28, 45.92], [1.33, 3.9, 45.92], [1.35, 1.27, 45.98], [1.35, 1.27, 43.34], [4.04, 3.9, 43.34], [4.06, 1.27, 40.73], [1.33, 3.9, 40.73], [1.35, 1.27, 40.73], [1.35, 1.27, 38.11], [4.04, 3.9, 38.11], [4.06, 1.27, 35.49], [1.33, 3.9, 35.49], [1.35, 1.27, 35.49], [1.31, 1.43, 32.89], [4.03, 3.86, 32.94], [3.99, 1.13, 30.33], [1.32, 3.82, 29.45], [1.31, 1.24, 30.24], [1.29, 11.79, 48.49], [3.98, 14.42, 48.38], [4.01, 11.8, 45.92], [1.26, 14.42, 45.92], [1.29, 11.79, 45.98], [1.29, 11.79, 43.34], [3.98, 14.42, 43.34], [4.0, 11.79, 40.73], [1.27, 14.42, 40.73], [1.29, 11.79, 40.73], [1.29, 11.79, 38.11], [3.98, 14.42, 38.11], [4.0, 11.79, 35.49], [1.27, 14.42, 35.49], [1.29, 11.79, 35.49], [1.36, 11.82, 32.85], [3.96, 14.46, 33.05], [3.94, 9.97, 28.4], [1.2, 14.29, 30.8], [1.49, 11.9, 29.93], [1.32, 6.53, 48.49], [4.01, 9.16, 48.38], [4.04, 6.54, 45.92], [1.3, 9.16, 45.92], [1.32, 6.53, 45.98], [1.32, 6.53, 43.34], [4.01, 9.16, 43.34], [4.03, 6.53, 40.73], [1.3, 9.16, 40.73], [1.32, 6.53, 40.73], [1.32, 6.53, 38.11], [4.01, 9.16, 38.11], [4.03, 6.53, 35.49], [1.3, 9.16, 35.49], [1.32, 6.53, 35.49], [1.3, 6.43, 32.94], [4.01, 9.13, 32.87], [4.0, 6.3, 30.52], [1.27, 9.52, 30.54], [1.28, 6.56, 30.33]], "relaxed_positions_A": [[4.16, 8.81, 7.51], [4.36, 2.79, 7.71], [2.6, 10.46, 7.73], [-0.06, 10.71, 8.08], [1.25, 2.45, 7.94], [4.0, 0.8, 8.33], [0.51, 7.66, 8.17], [3.93, 12.67, 8.72], [2.92, 4.25, 8.91], [1.4, 10.67, 8.82], [3.04, 7.55, 9.03], [0.16, 4.46, 8.98], [1.49, 3.54, 9.12], [5.3, 14.54, 9.39], [1.48, 7.85, 9.46], [4.06, 15.57, 9.57], [1.75, 12.05, 9.55], [2.79, 14.56, 9.71], [1.4, 9.43, 9.89], [4.2, 5.78, 10.36], [1.45, 2.93, 10.66], [1.0, 6.94, 10.69], [4.53, 12.32, 10.8], [4.27, 0.71, 10.92], [1.28, 13.65, 11.3], [3.96, 10.02, 11.88], [2.75, 4.85, 12.04], [3.74, 7.36, 12.13], [1.52, 3.78, 12.05], [4.14, 11.61, 12.19], [0.16, 4.64, 12.33], [4.21, 0.27, 12.47], [-0.08, 15.01, 12.82], [2.79, 12.22, 12.86], [3.97, 8.76, 12.87], [2.75, 15.26, 12.9], [1.4, 6.82, 13.02], [-0.04, 11.92, 13.19], [1.87, 2.88, 13.34], [4.5, 1.54, 13.43], [5.34, 8.67, 13.76], [2.75, 8.84, 13.97], [4.08, 3.81, 14.16], [1.36, 0.88, 14.32], [4.07, 13.66, 14.6], [1.35, 10.73, 14.75], [2.68, 5.7, 14.95], [0.09, 5.87, 15.15], [0.93, 13.0, 15.49], [3.55, 11.66, 15.58], [0.04, 2.62, 15.73], [4.02, 7.72, 15.89], [2.58, 15.06, 16.02], [1.45, 5.78, 16.05], [2.63, 2.32, 16.06], [-0.01, 15.32, 16.09], [1.21, 14.27, 16.44], [5.3, 9.88, 16.55], [1.28, 2.92, 16.74], [3.94, 10.74, 16.84], [1.74, 7.15, 16.85], [2.71, 9.69, 16.95], [1.45, 4.51, 17.05], [4.11, 0.99, 17.53], [1.22, 13.83, 18.01], [0.89, 2.11, 18.08], [4.54, 7.59, 18.12], [4.11, 11.64, 18.19], [1.32, 8.71, 18.66], [3.98, 5.18, 19.15], [2.71, 0.0, 19.24], [3.69, 2.54, 19.35], [1.39, 14.73, 19.35], [4.15, 6.77, 19.46], [0.03, 15.59, 19.65], [4.12, 11.21, 19.75], [5.34, 10.16, 20.1], [2.79, 7.38, 20.14], [3.97, 3.91, 20.15], [2.75, 10.42, 20.18], [1.4, 1.97, 20.3], [5.38, 7.08, 20.47], [1.78, 13.81, 20.62], [4.4, 12.47, 20.71], [5.34, 3.82, 21.04], [2.75, 3.99, 21.25], [3.98, 14.75, 21.44], [1.26, 11.81, 21.6], [4.07, 8.82, 21.88], [1.35, 5.88, 22.03], [2.68, 0.85, 22.23], [0.09, 1.02, 22.43], [0.93, 8.15, 22.77], [3.55, 6.81, 22.86], [-0.05, 13.55, 23.01], [4.02, 2.88, 23.17], [2.58, 10.21, 23.3], [1.45, 0.95, 23.31], [2.51, 13.3, 23.37], [-0.0, 10.46, 23.38], [1.22, 9.42, 23.73], [5.28, 5.05, 23.87], [1.15, 13.89, 24.07], [3.91, 5.92, 24.13], [1.71, 2.36, 24.02], [2.71, 4.83, 24.15], [1.35, 15.51, 24.36], [4.05, 11.98, 24.85], [1.2, 8.9, 25.29], [0.73, 13.23, 25.46], [4.54, 2.56, 25.48], [3.99, 6.75, 25.53], [1.21, 3.93, 25.75], [4.1, 0.34, 26.93], [2.55, 10.9, 26.41], [3.51, 13.44, 26.74], [1.25, 9.96, 26.53], [4.0, 2.02, 26.9], [-0.06, 10.9, 26.6], [3.97, 6.12, 27.05], [5.32, 5.26, 27.26], [2.45, 2.4, 27.16], [3.87, 14.65, 27.71], [2.62, 5.26, 27.27], [1.38, 12.65, 27.79], [4.96, 2.47, 28.12], [1.32, 9.22, 27.98], [3.98, 7.31, 28.15], [5.26, 14.46, 28.52], [2.67, 14.79, 28.78], [1.26, 6.99, 28.22], [1.18, 0.69, 28.17], [1.34, 1.28, 48.52], [4.03, 3.91, 48.41], [4.06, 1.29, 45.95], [1.32, 3.91, 45.95], [1.34, 1.28, 46.01], [1.34, 1.28, 43.37], [4.03, 3.91, 43.37], [4.05, 1.28, 40.75], [1.32, 3.91, 40.75], [1.34, 1.28, 40.75], [1.34, 1.28, 38.14], [4.03, 3.91, 38.14], [4.05, 1.28, 35.52], [1.32, 3.91, 35.52], [1.34, 1.28, 35.52], [1.31, 1.4, 32.92], [4.02, 3.85, 32.98], [3.99, 1.1, 30.33], [1.31, 3.82, 29.43], [1.31, 1.24, 30.29], [1.28, 11.8, 48.52], [3.97, 14.43, 48.41], [4.0, 11.81, 45.95], [1.25, 14.43, 45.95], [1.28, 11.8, 46.01], [1.28, 11.8, 43.37], [3.97, 14.43, 43.37], [3.99, 11.8, 40.75], [1.26, 14.43, 40.75], [1.28, 11.8, 40.75], [1.28, 11.8, 38.14], [3.97, 14.43, 38.14], [3.99, 11.8, 35.52], [1.26, 14.43, 35.52], [1.28, 11.8, 35.52], [1.35, 11.83, 32.89], [3.95, 14.47, 33.11], [3.93, 10.0, 28.4], [1.19, 14.26, 30.79], [1.44, 11.89, 29.9], [1.31, 6.54, 48.52], [4.0, 9.17, 48.41], [4.03, 6.55, 45.95], [1.29, 9.17, 45.95], [1.31, 6.54, 46.01], [1.31, 6.54, 43.37], [4.0, 9.17, 43.37], [4.02, 6.54, 40.75], [1.29, 9.17, 40.75], [1.31, 6.54, 40.75], [1.31, 6.54, 38.14], [4.0, 9.17, 38.14], [4.02, 6.54, 35.52], [1.29, 9.17, 35.52], [1.31, 6.54, 35.52], [1.29, 6.44, 32.96], [4.0, 9.13, 32.93], [3.99, 6.32, 30.54], [1.26, 9.53, 30.53], [1.28, 6.6, 30.37]], "largest_force_eV_per_A": 0.049}, "notes_on_the_results": {"warnings": ["Alone, the slab of La₂Si₂O₇ has states deep in its gap, as a face that isn't fully reconstructed does. Its bare levels, the dipole and the work may therefore be far from a real surface's, and so may the line-up where the crystals hardly bond.", "The joined cell has rearranged, moving an atom of La in La₂Si₂O₇ by 1.2 Å and an atom of K in K₃OI by 2.6 Å, and another search could end elsewhere.", "The crystals have begun to react or mix, and the values include that. These atoms have lost at least half of their shortest bonds to their own crystal, and are bonded to the other: 1 K of K₃OI (from O to O)."], "why_null": "Values of bare_ionisation_energy_eV, bare_electron_affinity_eV, interface_dipole_eV and other_endings that aren't known to be sound are left out."}, "run_times": ["structure search with the learned potential PET-MAD and D3 (192 atoms): 442 s on 16 vCPUs (Intel Xeon).", "r²SCAN+rVV10 potentials and edges of a bulk crystal in our DFT code, 2 runs (5 to 44 atoms): 9 to 11 s each on 16 vCPUs (AMD EPYC).", "HSE06 band edges of a bulk crystal in our DFT code (44 atoms): 19 s on 60 vCPUs (AMD EPYC).", "HSE06 band edges of a bulk crystal in our DFT code (5 atoms): 16 s on 16 vCPUs (Intel Xeon).", "r²SCAN+rVV10 relaxation of a slab in our DFT code, 3 runs (60 to 192 atoms): 204 to 2,028 s each on 16 vCPUs (AMD EPYC, Intel Xeon).", "r²SCAN+rVV10 single point of a slab in our DFT code, 3 runs (60 to 192 atoms): 79 to 279 s each on 16 vCPUs (AMD EPYC, Intel Xeon).", "structure search with the learned potential PET-MAD and D3 (192 atoms): 557 s on 16 vCPUs (Intel Xeon).", "r²SCAN+rVV10 single point of a slab in our DFT code, 3 runs (132 to 192 atoms): 67 to 303 s each on 16 vCPUs (AMD EPYC, Intel Xeon).", "r²SCAN+rVV10 single point of a slab in our DFT code, 2 runs (60 atoms): 74 to 82 s each on 8 vCPUs (AMD EPYC).", "potentials and band edges of a bulk crystal in our DFT code, in r²SCAN+rVV10, 2 runs (5 to 44 atoms): 4 to 15 s each on 16 vCPUs (AMD EPYC, Intel Xeon).", "r²SCAN+rVV10 relaxation of a slab in our DFT code (192 atoms): 248 s on 32 vCPUs (AMD EPYC).", "r²SCAN+rVV10 relaxation of a slab in our DFT code (60 atoms): 124 s on 16 vCPUs (Intel Xeon).", "energies of bare slabs, with their faces cut and relaxed, in the learned potential PET-MAD with D3 (60 atoms): 16 s on 4 vCPUs (Intel Xeon).", "HSE06 band edges of La₂Si₂O₇, at listed points and over the zone, in our DFT code (44 atoms): 33 s on 16 vCPUs (Intel Xeon).", "HSE06 band edges of K₃OI, at listed points and over the zone, in our DFT code (5 atoms): 17 s on 16 vCPUs (Intel Xeon)."]}